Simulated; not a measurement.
{"material": "Pmn2₁ AgCd₂GaS₄(100) on Fm-3m CdO(100)", "family": "junctions of semiconductors and insulators", "design": {"substrate": "CdO", "film": "AgCd2GaS4", "fit": 1}, "method": "One abrupt interface between two stoichiometric slabs in vacuum, at 0 K, with the film strained to the substrate. Indices are on the axes of each space group's standard setting. Each crystal was relaxed beforehand in r²SCAN+rVV10 in VASP. The learned potential PET-MAD ranked its faces and endings, and with D3 chose the arrangement, and but for magnetic metals and some other magnets set the film's thinning and inner displacements and each slab's far face, which DFT holds as they are. r²SCAN+rVV10 in our DFT code (PAW, 480 eV, dipole correction) relaxed up to 6 Å on each side of the interface, and the same atoms of each slab alone, for up to three pairs of endings. The values are those of the pair with the highest work of separation less the cost of its two cuts, which is the potential's less what the bare slabs gain in DFT. Band edges are those of the unstrained bulk crystals in HSE06, plus any spin–orbit shift from r²SCAN in VASP, lined up by the atoms' potentials in each slab's middle, and followed to the interface along any field there.", "check_against_measurements": {"summary": "The valence offsets were compared with published measurements on 103 pairs, whatever face was measured, and the conduction offsets on 40, many of them derived from measured gaps. They were 0.91 and 0.93 eV off (root mean square). Half of the valence offsets were within 0.38 eV, but 19 missed by over 1 eV, and the worst by 3.9 eV. Sorted afterwards, those with a face that is said to be made neutral by a partly filled plane, or with a warning of a field, did no better than predicting no change, and those with a gap of over 6 eV were about 1.2 eV off. The work and the dipole are unchecked. About a fifth of the library was added after this comparison: most of its magnets, ordered alloys and semimetals, every crystal of over 24 atoms, and those with Pr, Nd or a noble gas.", "properties": {"valence offset": {"bar": "missed, with a mean error in a change of 0.92 eV, against a bar of 0.35 and 1.76 for predicting no change", "least_change_taken_as_resolved": "0.95 eV"}, "conduction offset": {"bar": "missed, with a mean error in a change of 0.70 eV, against a bar of 0.35 and 1.42 for predicting no change", "least_change_taken_as_resolved": "0.95 eV"}}}, "known_limit": "Our DFT code often warns that a k-mesh, which is shifted off Γ, lacks the crystal's symmetry. For 107 bulk crystals with that warning, the HSE06 gaps were within 0.1 eV of VASP's. Its effect on the slabs is untested.", "warnings": ["Nothing tests how far the two crystals would react in time, or whether this interface could be grown. Other faces, endings or oxygen contents can give very different values."], "caution": "Some of these results are doubtful; see the notes after them.", "substrate": {"formula": "CdO", "space_group": "Fm-3m", "lattice_lengths_A": [4.706, 4.706, 4.706], "face": "(100)", "cells_in_the_ending": 1, "outer_planes_before_relaxing": "CdO, CdO at 2.4 Å", "on_the_relaxed_bare_face": "each element's outermost atom lies at a depth of 0.0 Å for O and 0.0 Å for Cd", "hse06_gap_eV": 0.88, "r2scan_rvv10_gap_without_spin_orbit_coupling_eV": 0.06, "spin_orbit_coupling_included": true, "bare_ionisation_energy_eV": 5.72, "bare_electron_affinity_eV": 4.84}, "film": {"formula": "AgCd2GaS4", "space_group": "Pmn2_1", "lattice_lengths_A": [8.135, 6.902, 6.609], "face": "(100)", "cells_in_the_ending": 1, "outer_planes_before_relaxing": "AgGaS₂, Cd₂S₂ at 2.0 Å", "on_the_relaxed_bare_face": "each element's outermost atom lies at a depth of 0.0 Å for S, 0.7 Å for Ag, 0.7 Å for Ga and 2.2 Å for Cd", "note": "The lattice lengths are the unstrained crystal's, and the bare levels the strained film's.", "hse06_gap_eV": 2.23, "r2scan_rvv10_gap_without_spin_orbit_coupling_eV": 1.56, "spin_orbit_coupling_included": true, "bare_ionisation_energy_eV": 6.58, "bare_electron_affinity_eV": 4.36}, "fit": "1 cell of AgCd₂GaS₄(100) on 4 of CdO(100), with [010] along [011], in 44.3 Å² and 128 atoms; the film is strained by +0.7% and −3.6% in the plane and +2.0% along its normal", "values": {"valence_offset_eV": 0.36, "conduction_offset_eV": 1.71, "work_of_separation_J_per_m2": 0.78, "shortest_distance_across_A": 1.9, "interface_dipole_eV": 1.23, "alignment": "staggered (type II), with the lower conduction edge in CdO and the higher valence edge in AgCd₂GaS₄"}, "standard_errors": {"valence_offset_eV": 0.2, "conduction_offset_eV": 0.2, "interface_dipole_eV": 0.2}, "definitions": {"valence_offset_eV": "The film's valence edge less the substrate's.", "conduction_offset_eV": "The film's conduction edge less the substrate's.", "work_of_separation_J_per_m2": "The energy to part the interface into two relaxed slabs, with the film still strained.", "shortest_distance_across_A": "The shortest distance between an atom of the substrate and one of the film.", "interface_dipole_eV": "How far joining raises the film's levels against the substrate's, from where a common vacuum level puts them.", "standard_errors": "Rough allowances for tied endings, a field in a slab, charge in r²SCAN's bands or a semimetal's gap on the k-mesh. They aren't statistical, and leave out the method's own error."}, "search": ["the learned potential PET-MAD, with D3's dispersion, relaxed 32 placings of 2 pairs of endings, and has a work of separation of 0.76 J/m² for this one", "CdO ends, before relaxing and in one cell of its face, in CdO, CdO at 2.4 Å", "AgCd₂GaS₄ ends, before relaxing and in one cell of its face, in AgGaS₂, Cd₂S₂ at 2.0 Å"], "other_endings": ["in the same DFT with AgCd₂GaS₄ ending in Cd₂S₂, AgGaS₂ at 2.2 Å, which ranks 0.12 J/m² behind: valence offset +0.37 eV, conduction offset +1.71 eV, dipole +1.19 eV and work of separation 0.66 J/m², with a bare ionisation energy of 6.54 eV for AgCd₂GaS₄ and Cd–O nearest across (its joined cell's furthest atom, of Cd, moved 0.88 Å; less sure, for charge in r²SCAN's own bands)"], "bonding": "shortest distance across 1.90 Å (Ga–O, the film's atom first); contacts within 1.17 times their covalent radii and 0.7 Å of both atoms' shortest: Ga–O 2.3 per nm² at 1.90 Å, S–Cd 4.5 per nm² at 2.68–2.72 Å, Ag–Cd 2.3 per nm² at 3.38 Å", "structure": {"cell_A": [[6.655, 0.0, 0.0], [0.0, 6.655, 0.0], [0.0, 0.0, 60.48]], "symbols": "Cd O Cd O Cd O Cd O Cd O Cd O Cd O Cd O Cd O Cd O Cd O Cd O Cd O Cd O Cd O Cd O Cd O Cd O Cd O Cd O Cd O Cd O Cd O Cd O Cd O Cd O Cd O Cd O Cd O Cd O Cd O Cd O Cd O Cd O Cd O Cd O Cd O Cd O Cd O Cd O S Cd Cd S Ag Ga S S S Cd Cd S Ag Ga S S S Cd Cd S Ag Ga S S S Cd Cd S Ag Ga S S S Cd Cd S Ag Ga S S S Cd Cd S Ag Ga S S", "substrate_atoms": 80, "positions_from_the_learned_potential_A": [[1.66, 1.66, 6.78], [6.65, 6.65, 6.77], [6.65, 6.65, 9.11], [1.66, 1.66, 9.12], [1.66, 1.66, 11.45], [0.0, 0.0, 11.45], [0.0, 0.0, 13.8], [1.66, 1.66, 13.8], [1.66, 1.66, 16.15], [0.0, 0.0, 16.15], [0.0, 0.0, 18.5], [1.66, 1.66, 18.5], [1.66, 1.66, 20.86], [0.0, 0.0, 20.86], [0.0, 0.0, 23.21], [1.66, 1.66, 23.21], [1.67, 1.66, 25.53], [0.02, 6.63, 25.57], [6.57, 0.1, 27.92], [1.78, 1.74, 27.76], [1.66, 4.99, 6.78], [6.65, 3.33, 6.77], [6.65, 3.33, 9.11], [1.66, 4.99, 9.12], [1.66, 4.99, 11.45], [0.0, 3.33, 11.45], [0.0, 3.33, 13.8], [1.66, 4.99, 13.8], [1.66, 4.99, 16.15], [0.0, 3.33, 16.15], [0.0, 3.33, 18.5], [1.66, 4.99, 18.5], [1.66, 4.99, 20.86], [0.0, 3.33, 20.86], [0.0, 3.33, 23.21], [1.66, 4.99, 23.21], [1.66, 4.99, 25.51], [0.04, 3.37, 25.59], [6.64, 3.33, 27.99], [1.38, 5.3, 28.53], [4.99, 1.66, 6.78], [3.33, 6.65, 6.77], [3.32, 6.65, 9.11], [4.99, 1.66, 9.12], [4.99, 1.66, 11.45], [3.33, 0.0, 11.45], [3.33, 0.0, 13.8], [4.99, 1.66, 13.8], [4.99, 1.66, 16.15], [3.33, 0.0, 16.15], [3.33, 0.0, 18.5], [4.99, 1.66, 18.5], [4.99, 1.66, 20.86], [3.33, 0.0, 20.86], [3.33, 0.0, 23.21], [4.99, 1.66, 23.21], [4.99, 1.67, 25.53], [3.3, 6.61, 25.58], [3.35, 0.01, 27.93], [5.04, 1.64, 27.83], [4.99, 4.99, 6.78], [3.33, 3.33, 6.77], [3.32, 3.33, 9.11], [4.99, 4.99, 9.12], [4.99, 4.99, 11.45], [3.33, 3.33, 11.45], [3.33, 3.33, 13.8], [4.99, 4.99, 13.8], [4.99, 4.99, 16.15], [3.33, 3.33, 16.15], [3.33, 3.33, 18.5], [4.99, 4.99, 18.5], [4.99, 4.99, 20.86], [3.33, 3.33, 20.86], [3.33, 3.33, 23.21], [4.99, 4.99, 23.21], [5.0, 4.98, 25.55], [3.31, 3.35, 25.53], [3.38, 3.26, 27.89], [4.9, 4.85, 27.81], [0.66, 5.9, 53.71], [5.26, 5.02, 52.76], [0.22, 1.45, 52.86], [4.68, 2.63, 53.14], [1.33, 5.33, 51.34], [3.73, 1.93, 51.21], [1.6, 2.74, 51.2], [3.75, 6.29, 51.2], [4.68, 2.7, 49.27], [0.44, 1.92, 49.13], [4.71, 5.23, 49.13], [0.46, 6.03, 49.01], [3.66, 1.91, 47.06], [1.4, 5.29, 47.06], [3.54, 6.03, 47.06], [1.34, 3.02, 47.07], [0.46, 6.05, 45.14], [4.72, 5.23, 44.99], [0.44, 1.92, 44.99], [4.69, 2.7, 44.84], [1.48, 5.26, 42.92], [3.74, 1.94, 42.92], [1.61, 2.73, 42.92], [3.8, 6.32, 42.92], [4.68, 2.7, 40.99], [0.43, 1.92, 40.84], [4.72, 5.23, 40.84], [0.46, 6.05, 40.7], [3.66, 1.91, 38.77], [1.4, 5.29, 38.77], [3.54, 6.03, 38.77], [1.34, 3.02, 38.77], [0.46, 6.05, 36.84], [4.72, 5.23, 36.7], [0.44, 1.92, 36.69], [4.69, 2.7, 36.55], [1.44, 5.3, 34.5], [3.71, 1.95, 34.65], [1.58, 2.75, 34.64], [3.79, 6.33, 34.64], [4.65, 2.73, 32.75], [0.38, 1.89, 32.59], [4.83, 5.25, 32.59], [0.52, 6.06, 32.24], [3.16, 1.72, 30.96], [1.63, 5.15, 30.38], [3.69, 6.04, 30.52], [1.11, 2.97, 30.47]], "relaxed_positions_A": [[1.66, 1.66, 6.78], [6.65, 6.65, 6.77], [6.65, 6.65, 9.11], [1.66, 1.66, 9.12], [1.66, 1.66, 11.45], [0.0, 0.0, 11.45], [0.0, 0.0, 13.8], [1.66, 1.66, 13.8], [1.66, 1.66, 16.15], [0.0, 0.0, 16.15], [0.0, 0.0, 18.5], [1.66, 1.66, 18.5], [1.66, 1.66, 20.86], [0.0, 0.0, 20.86], [0.0, 0.0, 23.21], [1.66, 1.66, 23.21], [1.67, 1.66, 25.53], [0.02, 6.62, 25.56], [6.56, 0.1, 27.91], [1.78, 1.74, 27.74], [1.66, 4.99, 6.78], [6.65, 3.33, 6.77], [6.65, 3.33, 9.11], [1.66, 4.99, 9.12], [1.66, 4.99, 11.45], [0.0, 3.33, 11.45], [0.0, 3.33, 13.8], [1.66, 4.99, 13.8], [1.66, 4.99, 16.15], [0.0, 3.33, 16.15], [0.0, 3.33, 18.5], [1.66, 4.99, 18.5], [1.66, 4.99, 20.86], [0.0, 3.33, 20.86], [0.0, 3.33, 23.21], [1.66, 4.99, 23.21], [1.66, 4.99, 25.52], [0.04, 3.37, 25.58], [6.64, 3.33, 28.01], [1.37, 5.31, 28.52], [4.99, 1.66, 6.78], [3.33, 6.65, 6.77], [3.32, 6.65, 9.11], [4.99, 1.66, 9.12], [4.99, 1.66, 11.45], [3.33, 0.0, 11.45], [3.33, 0.0, 13.8], [4.99, 1.66, 13.8], [4.99, 1.66, 16.15], [3.33, 0.0, 16.15], [3.33, 0.0, 18.5], [4.99, 1.66, 18.5], [4.99, 1.66, 20.86], [3.33, 0.0, 20.86], [3.33, 0.0, 23.21], [4.99, 1.66, 23.21], [4.99, 1.67, 25.54], [3.3, 6.6, 25.58], [3.33, 0.0, 27.94], [5.04, 1.63, 27.82], [4.99, 4.99, 6.78], [3.33, 3.33, 6.77], [3.32, 3.33, 9.11], [4.99, 4.99, 9.12], [4.99, 4.99, 11.45], [3.33, 3.33, 11.45], [3.33, 3.33, 13.8], [4.99, 4.99, 13.8], [4.99, 4.99, 16.15], [3.33, 3.33, 16.15], [3.33, 3.33, 18.5], [4.99, 4.99, 18.5], [4.99, 4.99, 20.86], [3.33, 3.33, 20.86], [3.33, 3.33, 23.21], [4.99, 4.99, 23.21], [4.99, 4.98, 25.55], [3.31, 3.35, 25.52], [3.37, 3.25, 27.91], [4.89, 4.84, 27.79], [0.65, 5.92, 53.7], [5.25, 5.03, 52.76], [0.21, 1.47, 52.85], [4.66, 2.65, 53.13], [1.32, 5.35, 51.33], [3.72, 1.95, 51.21], [1.59, 2.75, 51.2], [3.74, 6.3, 51.19], [4.67, 2.71, 49.27], [0.42, 1.93, 49.12], [4.69, 5.25, 49.12], [0.44, 6.05, 49.0], [3.64, 1.93, 47.06], [1.39, 5.31, 47.06], [3.52, 6.05, 47.06], [1.33, 3.04, 47.06], [0.44, 6.07, 45.13], [4.71, 5.25, 44.99], [0.42, 1.94, 44.98], [4.67, 2.71, 44.84], [1.47, 5.28, 42.91], [3.72, 1.96, 42.91], [1.59, 2.75, 42.91], [3.79, 6.34, 42.91], [4.67, 2.71, 40.98], [0.42, 1.94, 40.84], [4.71, 5.25, 40.84], [0.44, 6.07, 40.69], [3.64, 1.93, 38.76], [1.39, 5.31, 38.76], [3.52, 6.05, 38.76], [1.33, 3.04, 38.77], [0.44, 6.07, 36.84], [4.71, 5.25, 36.69], [0.42, 1.94, 36.69], [4.67, 2.71, 36.54], [1.44, 5.31, 34.53], [3.71, 1.97, 34.64], [1.58, 2.76, 34.62], [3.78, 6.35, 34.62], [4.66, 2.73, 32.73], [0.39, 1.89, 32.59], [4.83, 5.25, 32.61], [0.52, 6.06, 32.23], [3.2, 1.74, 30.92], [1.63, 5.16, 30.39], [3.71, 6.01, 30.51], [1.13, 2.98, 30.45]], "largest_force_eV_per_A": 0.071}, "notes_on_the_results": {"warnings": ["r²SCAN all but closes CdO's gap, so its edges are less sure.", "In r²SCAN's narrower gaps the two crystals' bands overlap, so charge that passes between them may make the offsets too small."]}, "run_times": ["structure search with the learned potential PET-MAD and D3 (128 atoms): 188 s on 16 vCPUs (AMD EPYC).", "r²SCAN+rVV10 potentials and edges of a bulk crystal in our DFT code, 2 runs (2 to 16 atoms): 6 to 10 s each on 16 vCPUs (AMD EPYC).", "HSE06 band edges of a bulk crystal in our DFT code, 2 runs (2 to 16 atoms): 5 to 14 s each on 16 vCPUs (AMD EPYC).", "r²SCAN+rVV10 relaxation of a slab in our DFT code, 5 runs (48 to 128 atoms): 40 to 628 s each on 16 vCPUs (Intel Xeon).", "r²SCAN+rVV10 single point of a slab in our DFT code, 5 runs (48 to 128 atoms): 46 to 325 s each on 16 vCPUs (Intel Xeon)."]}